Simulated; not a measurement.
{"film": "amorphous In–Ta oxide (In:Ta = 5:1)", "atoms_in_a_cell": {"In": 50, "Ta": 10, "O": 100}, "method": "Plane-wave PAW calculations in our DFT code, on periodic amorphous cells of 52 to 72 metal atoms, which a learned potential quenched and r²SCAN relaxed. The other methods are single points there, and the nuclei are at rest. DD-PBE0 has 1/ε∞ of exact exchange, and HISS is a double range-separated hybrid. DD-RSH-CAM has Thomas and Fermi's range here, counting any filled outer d shells, which isn't fitted to ε(q) as the published method's is. In the gaps that share is 0.243 and that range 1.26 Å⁻¹, while for ε∞ DD-PBE0's share is 1.11 over r²SCAN's ε∞ of the cell. The structures are from the one k-point (¼, ¼, ¼), and the levels and masses from a 2×2×2 mesh that includes Γ. Permittivities are by perturbation theory, with the field on a shifted 2×2×2 mesh in r²SCAN, and at that one k-point in DD-PBE0, which lowered a hybrid's ε∞ by 1% in a cell of InGaZnO₄. The middle of the smooth cutoff is at 540 eV, or 510 in the hybrids and 570 in TASK, and the ageing's trials were at 330.", "film's_making": "The film is modelled by 6 cubic and periodic cells of 160 atoms, with no surface and no hydrogen of their own. They're fully oxidised (In at +3, Ta at +5), so no cation dopes them, and they have no carriers. A learned potential cooled each from a melt, at 30 K/ps from 1,900 to 700 K, at no pressure. Its cations began mixed at random, and cells so small can't show whether they would separate. r²SCAN relaxed the cells to zero pressure, though a cube keeps a shear stress, mostly of 1 to 2 GPa, and aged them: it put a vacancy (neutral, and +2) or a proton at each O, or a hydride beside each metal atom, relaxed, undid that and relaxed again, and kept forms that were over 0.04 eV lower with no O–O or metal–metal bond. A wider search can still find lower ones. A sputtered or ALD film isn't made so, and its structure may differ.", "definitions": "The gap is from the highest filled level to the lowest empty one. The former is a localised tail state, so it isn't a Tauc gap. An edge's zero is the electrostatic potential within 0.5 Å of the O nuclei, less the free atom's, as a mean. It depends on the PAW datasets, so only changes between films in one method mean anything. Those aren't band offsets, since the zero moves with O's neighbours, as a core level does. The mass is the mean of three at the conduction band's minimum, with no carriers. The ions' part is harmonic and at fixed strain, and one soft mode can raise it greatly, so a film's is its cells' median. A metal atom is bonded to each O within 2.65 Å for In and 2.6 Å for Ta. The number of atoms that a state is spread over is the inverse of the sum of their shares' squares. Bragg strength is the mean of the three largest |⟨exp(ik·r)⟩|², and crystal-like atoms are counted by Steinhardt's q₆, each for the more ordered of the cations and the anions. A cell that passed 0.35 or 25% was dropped.", "known_errors": "The following tests are of the same methods in amorphous In–Ga–Zn oxides, and not in this film. In one cell of InGaZnO₄, Γ alone gave gaps within 0.05 eV (1.1%) of this mesh's in r²SCAN, TASK, HSE06, PBE0, DD-RSH-CAM and G₀W₀, and finer meshes raised r²SCAN's ε∞ by 0.4%. G₀W₀'s gap there, at Γ, was 21% wider from HSE06 than from r²SCAN. Before any ageing, eight cells of InGaZnO₄ that were three times as large had mean gaps at Γ 11 ± 4% narrower in r²SCAN and 7 ± 2% in HSE06 than eight of 168 atoms (with standard errors). So the gap isn't converged in size, probably since a larger cell holds a deeper tail state. In r²SCAN those cells were 1.3 ± 0.8% denser, and their mean bonds 0.1 to 0.2% longer. For ten cells drawn at random across the films, r²SCAN in VASP (at 600 eV, with its own PAW datasets) gave gaps at Γ 1.2 to 2.7% narrower than our DFT code's, and pressures of 0.8 to 1.1 GPa, which our DFT code's stiffnesses turn into 0.8 to 1.2% more volume. With harder datasets, at 750 eV and Γ alone, one of them had −0.6 GPa.", "lab_check": "Measured amorphous oxides with Sn, Si or Mg were compared with the nearest of our films, or with a mean of two. Films with W, Al, Hf or any other added cation weren't checked, nor were any masses, edges or permittivities. Four densities, of In–Si and In–Sn oxides, were 7.2% off in r²SCAN (root mean square), and their changes by 60% of the measured ones, which misses our bars of 5 and 50%. In–Si's three were 5 to 9% too high and In–Sn's 4% too low, but they were measured in different ways. With no bar set, ours were 16 and 21% denser than an ALD Sn–Zn oxide and SnO₂ from solution. The peaks of nine In–O, Sn–O and Zn–O bond lengths were 0.8% off (root mean square), within our bar of 2%. Against six measured gaps of oxides with Sn or Mg, HSE06's were 17 to 45% too narrow (31% on average), which misses our bar of 15%, r²SCAN's 63% and TASK's 36%, while DD-RSH-CAM's were on average 18% too wide. HISS's and DD-PBE0's were 12 and 15% off, either way (root mean squares). No method gave the changes from film to film better than guessing none, though the papers' ways of reading a gap differ by about as much as their films do. A measured gap is an extrapolated onset, which leaves out the tail states that set these.", "network_in_r²SCAN": {"percent_of_atoms_by_their_number_of_bonds": {"In": {"4": 1, "5": 40, "6": 56, "7": 4}, "Ta": {"4": 2, "5": 7, "6": 82, "7": 10}, "O": {"2": 6, "3": 48, "4": 46, "5": 0}}, "bonds'_quartiles_Å": {"In–O": [2.107, 2.168, 2.24], "Ta–O": [1.925, 1.991, 2.087]}, "percent_of_linked_polyhedra_that_share": {"a corner": 68, "an edge": 30, "a face": 1}, "radius_of_a_cell's_widest_void_to_the_nuclei_Å": 2.5, "Bragg_strength": 0.19, "percent_of_crystal-like_atoms": 4, "mean_Bader_charges_e": {"In": 1.95, "Ta": 2.98, "O": -1.28}}, "edge_states_in_HSE06": {"highest_filled": {"atoms_that_it_is_spread_over": 5, "percent_on": {"In": 4, "Ta": 0, "O": 95}}, "lowest_empty": {"atoms_that_it_is_spread_over": 134, "percent_on": {"In": 43, "Ta": 2, "O": 55}}}, "warnings_on_these_values": ["permittivities: soft_polar_mode (in 6 of 6 cells)", "DD-PBE0's ε∞: coarse_field_mesh (in 6 of 6 cells)"], "values": {"gap, in eV": {"mean": {"r²SCAN": 1.62, "TASK": 2.53, "HSE06": 2.6, "HISS": 3.53, "DD-PBE0": 3.25, "DD-RSH-CAM": 3.98}, "standard_deviation_over_cells": {"r²SCAN": 0.07, "TASK": 0.09, "HSE06": 0.09, "HISS": 0.12, "DD-PBE0": 0.09, "DD-RSH-CAM": 0.12}}, "valence edge against a reference at the O atoms, in eV": {"mean": {"r²SCAN": -10.32, "TASK": -10.85, "HSE06": -11.06, "HISS": -12.1, "DD-PBE0": -11.42, "DD-RSH-CAM": -12.18}, "standard_deviation_over_cells": {"r²SCAN": 0.06, "TASK": 0.08, "HSE06": 0.08, "HISS": 0.1, "DD-PBE0": 0.08, "DD-RSH-CAM": 0.1}}, "conduction edge against a reference at the O atoms, in eV": {"mean": {"r²SCAN": -8.71, "TASK": -8.32, "HSE06": -8.45, "HISS": -8.57, "DD-PBE0": -8.17, "DD-RSH-CAM": -8.19}, "standard_deviation_over_cells": {"r²SCAN": 0.04, "TASK": 0.04, "HSE06": 0.04, "HISS": 0.05, "DD-PBE0": 0.04, "DD-RSH-CAM": 0.04}}, "electron's effective mass, in m₀": {"mean": {"r²SCAN": 0.281, "TASK": 0.333, "HSE06": 0.294}, "standard_deviation_over_cells": {"r²SCAN": 0.006, "TASK": 0.007, "HSE06": 0.006}}, "optical permittivity ε∞": {"mean": {"r²SCAN": 4.49, "DD-PBE0": 4.11}, "standard_deviation_over_cells": {"r²SCAN": 0.09, "DD-PBE0": 0.08}}, "ions' part of the static permittivity": {"median": {"r²SCAN": 14.7}, "standard_deviation_over_cells": {"r²SCAN": 1.0}}, "density, in g/cm³": {"mean": {"r²SCAN": 7.25}, "standard_deviation_over_cells": {"r²SCAN": 0.12}}, "mean In–O bond, in Å": {"mean": {"r²SCAN": 2.187}, "standard_deviation_over_cells": {"r²SCAN": 0.008}}, "mean Ta–O bond, in Å": {"mean": {"r²SCAN": 2.016}, "standard_deviation_over_cells": {"r²SCAN": 0.014}}, "mean number of bonds of In": {"mean": {"r²SCAN": 5.62}, "standard_deviation_over_cells": {"r²SCAN": 0.14}}, "mean number of bonds of Ta": {"mean": {"r²SCAN": 6.0}, "standard_deviation_over_cells": {"r²SCAN": 0.18}}, "mean number of bonds of O": {"mean": {"r²SCAN": 3.41}, "standard_deviation_over_cells": {"r²SCAN": 0.09}}}, "ageing_in_r²SCAN": {"trials": 3805, "distinct_lower_forms_found,_summed_over_their_rounds": 26, "lower_forms_taken": 7, "each_cell's_fall_in_energy_eV": [0.44, 0.91, 0.15, 0.0, 0.0, 0.69], "like_trials_afterwards_at_random_sites": 144, "falls_of_over_0.04_eV_in_those": []}, "note_on_the_runs": "A run of the ageing, or of its test, holds up to about 50 relaxations, of which only the longest gives the steps and atoms below. A figure in a warning there is one run's.", "run_times": ["anneals by molecular dynamics, and relaxations with a learned potential, and not DFT, 3 runs (160 atoms): 112 to 767 s each on one shared H100.", "r²SCAN relaxation of the atoms and the volume, in our DFT code, 13 runs (160 atoms): 44 to 173 s each on 16 vCPUs (AMD EPYC, Intel Xeon).", "rough r²SCAN relaxations that age the cell, in our DFT code, 1272 runs (159 to 161 atoms): 113 to 3,296 s each on 8 vCPUs (AMD EPYC, Intel Xeon).", "r²SCAN relaxations of the ageing's lower forms, in our DFT code, 7 runs (160 atoms): 79 to 189 s each on 16 vCPUs (Intel Xeon).", "permittivities by perturbation theory, in r²SCAN and then DD-PBE0, in our DFT code, 6 runs (160 atoms): 84 to 129 s each on one H100.", "single points in r²SCAN, TASK, HSE06, HISS, DD-PBE0, DD-RSH-CAM, with the search for lower states, in our DFT code, 6 runs (160 atoms): 198 to 339 s each on one H100.", "effective masses by perturbation theory, in r²SCAN, TASK and HSE06, in our DFT code, 6 runs (160 atoms): 26 to 39 s each on one H100.", "r²SCAN relaxations that test the cell's ageing, in our DFT code, 6 runs (159 to 161 atoms): 1,605 to 6,682 s each on 16 vCPUs (AMD EPYC, Intel Xeon)."]}